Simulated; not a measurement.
{"property": "how strain changes a point defect's energies", "host": "monoclinic HfO2", "formula": "HfO2", "defect": "S on a site of O paired with Ta on a site of Hf", "symbol": "S_O–Ta_Hf", "method": "Plane-wave PAW DFT, in a supercell of 144 sites with one k-point away from Γ, Gaussian smearing of 0.01 eV and no symmetry, at 0 K and without vibrations, dispersion or spin–orbit coupling. Each charge starts from its own lowest site, structure and spin, which a search of many sites, rebonded shapes and random moves had found in r²SCAN and HSE06, without strain and with an older build. HSE06 relaxed the atoms to 0.005 eV/Å without strain, and to 0.01 at each strain of the series. DD-r²SCAN and r²SCAN each moved the atoms again, without strain. Each method has its own lattice and elastic constants, and its cutoff's middle is 510 eV in HSE06, 570 eV in DD-r²SCAN and 570 eV in r²SCAN. DD-r²SCAN is a dielectric-dependent global hybrid on r²SCAN, whose 22.0% of exact exchange is the inverse of r²SCAN's optical permittivity. Each relaxed cell was searched for lower electronic states, with an open shell's net spin held. A strained one starts from the unstrained structure and magnetic order, so another form may come lower under strain. Dipoles come from the stress less the perfect supercell's, averaged over the defect's own symmetry. Charged formation energies have Kumagai and Oba's correction, with r²SCAN's static permittivity and its slope in the strain. Their dipoles take the band edge's own slope, in place of the program's estimated offset.", "known_error": "Against measurements, and as a share of their mean size, HSE06 missed the volumes of 12 dopants in Si, Ge, GaAs and diamond by 20% on average, the pressure shifts of 16 levels in Si, Ge, GaAs and InP by 19%, and the traceless dipoles of 6 defects in Si and diamond by 26%, with every clear sign right. Most of those levels' shifts are largely the band's own. No other host was checked, and so no oxide or nitride.", "definitions": "Strain and stress are positive in tension. The conventional cell's a lies along x and its b in the plane of x and y, and tensors are listed as xx, yy, zz, yz, xz and xy. The elastic dipole is minus the formation energy's slope in the strain, with the atoms' chemical potentials fixed. The relaxation volume is that energy's slope in the pressure, where 1 Å³ is 6.24 meV/GPa. It's the crystal's change of volume at a fixed number of sites. An atom's listed neighbours are only its nearest, and may leave out bonds that are over about a tenth longer. A charged defect's values depend on where its electrons go, and have the Fermi level tied to the valence band's top unless they name the conduction band. Where a strain splits either edge, dipoles and slopes take its mean, while the series takes the highest valence state and the lowest conduction one. Under biaxial strain the crystal is a film on the named plane with a free face, and under uniaxial stress a bar along the named direction with free sides, both by linear elasticity. The values hold only for the printed form and its copies under the host's symmetry. Any form on an unlike site or along an unlike bond wasn't strained, though it can lie close in energy and have slopes of the other sign.", "notes": ["By the search it can also take the charge -2, +3, +5 and +7, at which it wasn't strained.", "All the methods share a supercell and k-point that needn't have the host's symmetry. Where an unpaired electron has nearly equal orbitals to choose from, that can pick one or turn the dipole."], "host_crystal": {"space_group": "P2_1/c", "a_b_c_Å": {"HSE06": [5.127, 5.174, 5.302], "DD-r²SCAN": [5.102, 5.164, 5.274], "r²SCAN": [5.113, 5.182, 5.295]}, "β_in_HSE06_degrees": 99.6, "volume_per_atom_Å3": {"HSE06": 11.56, "DD-r²SCAN": 11.42, "r²SCAN": 11.53}, "bulk_modulus_GPa": {"HSE06": 209, "DD-r²SCAN": 202, "r²SCAN": 195}, "elastic_constants_in_HSE06_GPa": {"C11": 358, "C12": 180, "C13": 107, "C15": 45, "C22": 421, "C23": 174, "C25": -9, "C33": 305, "C35": 2, "C44": 97, "C46": -11, "C55": 101, "C66": 141}, "band_gap_eV": {"HSE06": 5.72, "DD-r²SCAN": 6.59, "r²SCAN": 4.59}, "gap_under_pressure_meV_per_GPa": {"HSE06": 0.4, "DD-r²SCAN": 7.8, "r²SCAN": 5.4}, "dipole_to_add_per_unit_charge_for_the_conduction_band_in_HSE06_eV": [0.9, 1.7, -2.1, 0.0, -2.7, 0.0]}, "states": [{"charge": 1, "net_spin_μB": 0, "structure_in_HSE06": {"point_group_within_0.1_Å": "1", "in_words": "One Ta has 6 O at 1.94 to 2.24 Å and 1 S at 2.32 Å, and lies 0.28 Å from a site of Hf, which in the perfect crystal has 7 neighbours at a mean 2.15 Å. One S has 1 Ta at 2.32 Å, 2 Hf at 2.40 to 2.55 Å, 3 O at 2.63 to 2.69 Å and 1 Hf at 3.07 Å, and lies 0.71 Å from a site of O, which in the perfect crystal has 3 neighbours at a mean 2.08 Å. The host's other largest moves are O by 0.40 Å.", "nearest_atoms_Å": ["Ta -0.54 -1.03 0.12", "S 0.55 1.01 -0.14", "O 1.20 -1.88 0.29", "O -1.04 -2.32 -1.30", "O -1.49 -2.40 1.25", "O -2.00 0.18 0.99", "O 0.17 -0.45 2.09", "O -1.47 0.12 -1.57", "Hf 2.78 1.87 -0.38", "Hf 0.07 1.39 -2.61", "O 1.53 3.46 0.24", "Hf -0.79 1.30 2.61"]}, "Bader_charges_and_volumes_in_HSE06": "Ta +2.97 e and 9.2 Å³; S -1.10 e and 19.7 Å³; the perfect host's Hf +2.77 e and 9.8 Å³; the perfect host's O -1.39 e and 12.5 Å³", "elastic_dipole_eV": {"HSE06": [2.8, 14.5, -2.4, -3.4, 2.6, 7.2], "DD-r²SCAN": [2.2, 14.6, -4.3, -3.5, 3.0, 7.4], "r²SCAN": [2.8, 14.4, -3.1, -3.3, 2.8, 7.1]}, "relaxation_volume_Å3": {"HSE06": 1.0, "DD-r²SCAN": -1.0, "r²SCAN": -0.1}, "relaxation_volume_with_the_Fermi_level_at_the_conduction_band_Å3": {"HSE06": 1.1, "DD-r²SCAN": 0.2, "r²SCAN": 0.8}, "slopes_of_the_formation_energy": {"meV_per_%_of_biaxial_strain": {"(0 0 1)": {"HSE06": -187, "DD-r²SCAN": -200, "r²SCAN": -193}}, "meV_per_%_of_strain_under_uniaxial_stress": {"[1 0 0]": {"HSE06": 37, "DD-r²SCAN": 49, "r²SCAN": 41}}}}, {"charge": 0, "net_spin_μB": 1, "structure_in_HSE06": {"point_group_within_0.04_Å": "1", "in_words": "One Ta has 6 O at 2.08 to 2.21 Å and 1 S at 2.32 Å, and lies 0.26 Å from a site of Hf, which in the perfect crystal has 7 neighbours at a mean 2.15 Å. One S has 1 Ta at 2.32 Å, 1 Hf at 2.38 Å, 1 Hf at 2.54 Å, 3 O at 2.66 to 2.75 Å and 1 Hf at 3.09 Å, and lies 0.70 Å from a site of O, which in the perfect crystal has 3 neighbours at a mean 2.08 Å. The host's other largest moves are O by 0.39 Å and O by 0.33 Å. The largest moments, in μB, are 0.67 on Ta.", "nearest_atoms_Å": ["Ta 1.08 0.42 -0.14", "S -1.06 -0.44 0.12", "O 0.22 0.90 -1.97", "O -0.12 2.02 0.50", "O 2.06 1.33 1.49", "O 2.59 1.46 -1.18", "O 1.56 -1.12 1.27", "O 1.97 -1.21 -1.33", "Hf -2.19 -2.52 0.39", "Hf -1.60 -0.10 -2.34", "O -3.15 -1.30 -1.36", "O -1.46 -1.91 2.41", "Hf -2.45 -0.18 2.87"]}, "Bader_charges_and_volumes_in_HSE06": "Ta +2.58 e and 10.4 Å³; S -1.13 e and 19.8 Å³", "elastic_dipole_eV": {"HSE06": [7.9, 14.8, -2.5, -3.1, 1.5, 7.0], "DD-r²SCAN": [8.2, 15.0, -3.0, -3.0, 1.8, 7.1], "r²SCAN": [8.0, 14.5, -2.2, -2.9, 1.4, 6.7]}, "relaxation_volume_Å3": {"HSE06": 2.7, "DD-r²SCAN": 1.7, "r²SCAN": 2.3}, "slopes_of_the_formation_energy": {"meV_per_%_of_biaxial_strain": {"(0 0 1)": {"HSE06": -244, "DD-r²SCAN": -254, "r²SCAN": -242}}, "meV_per_%_of_strain_under_uniaxial_stress": {"[1 0 0]": {"HSE06": -18, "DD-r²SCAN": -13, "r²SCAN": -17}}}}, {"charge": -1, "net_spin_μB": 2, "structure_in_HSE06": {"point_group_within_0.04_Å": "1", "in_words": "One Ta has 6 O at 2.14 to 2.23 Å and 1 S at 2.33 Å, and lies 0.27 Å from a site of Hf, which in the perfect crystal has 7 neighbours at a mean 2.15 Å. One S has 1 Ta at 2.33 Å, 1 Hf at 2.37 Å, 1 Hf at 2.53 Å, 3 O at 2.68 to 2.76 Å and 1 Hf at 3.08 Å, and lies 0.71 Å from a site of O, which in the perfect crystal has 3 neighbours at a mean 2.08 Å. The host's other largest moves are O by 0.40 Å and O by 0.36 Å. The largest moments, in μB, are 1.26 on Ta.", "nearest_atoms_Å": ["Ta 1.09 0.41 -0.14", "S -1.07 -0.43 0.12", "O -0.14 2.05 0.48", "O 0.20 0.92 -2.02", "O 2.63 1.48 -1.23", "O 2.10 1.38 1.53", "O 1.54 -1.21 1.32", "O 1.97 -1.25 -1.34", "Hf -2.19 -2.51 0.38", "Hf -1.59 -0.10 -2.33", "O -3.18 -1.30 -1.36", "O -1.48 -1.92 2.42", "Hf -2.46 -0.19 2.86"]}, "Bader_charges_and_volumes_in_HSE06": "Ta +2.17 e and 11.9 Å³; S -1.16 e and 20.0 Å³", "elastic_dipole_eV": {"HSE06": [12.8, 15.3, -1.5, -3.6, 0.3, 6.4], "DD-r²SCAN": [14.0, 15.9, -0.7, -3.6, 0.7, 6.4], "r²SCAN": [13.3, 15.0, -0.2, -3.5, 0.2, 6.4]}, "relaxation_volume_Å3": {"HSE06": 4.8, "DD-r²SCAN": 4.9, "r²SCAN": 5.2}, "relaxation_volume_with_the_Fermi_level_at_the_conduction_band_Å3": {"HSE06": 4.7, "DD-r²SCAN": 3.7, "r²SCAN": 4.4}, "slopes_of_the_formation_energy": {"meV_per_%_of_biaxial_strain": {"(0 0 1)": {"HSE06": -294, "DD-r²SCAN": -304, "r²SCAN": -284}}, "meV_per_%_of_strain_under_uniaxial_stress": {"[1 0 0]": {"HSE06": -69, "DD-r²SCAN": -72, "r²SCAN": -73}}}}], "levels": [{"transition": "(+1/0)", "notes": ["These charges' lowest forms are different centres, on unlike sites, along unlike axes or with their parts exchanged. So this level and its shifts hold only if the defect can move from one to the other."], "above_the_valence_band_eV": {"HSE06": 4.31, "DD-r²SCAN": 4.74, "r²SCAN": 3.62}, "growth_of_its_distance_from_the_valence_band_meV_per_GPa": {"HSE06": 11, "DD-r²SCAN": 17, "r²SCAN": 15}, "growth_of_its_distance_from_the_conduction_band_meV_per_GPa": {"HSE06": -10, "DD-r²SCAN": -9, "r²SCAN": -10}}, {"transition": "(0/-1)", "above_the_valence_band_eV": {"HSE06": 4.89, "DD-r²SCAN": 5.33, "r²SCAN": 4.07}, "growth_of_its_distance_from_the_valence_band_meV_per_GPa": {"HSE06": 13, "DD-r²SCAN": 20, "r²SCAN": 18}, "growth_of_its_distance_from_the_conduction_band_meV_per_GPa": {"HSE06": -12, "DD-r²SCAN": -12, "r²SCAN": -13}}], "agreement_of_the_methods": "Each of the defect's volumes and slopes has 3 methods. Of the 15 that aren't close to zero, they differ on the sign of 1 (the volume of the charge +1), and their range is a median 23% of the largest size. They agree on the order of the charges' volumes.", "series_in_HSE06": {"hydrostatic_pressure": {"volume_change_%": [-1.5, 0.0, 1.5], "pressure_GPa": [3.05, 0.0, -3.16], "band_gap_eV": [5.732, 5.718, 5.723], "charge_+1": {"change_in_formation_energy_meV": [3, 0, -45], "the_same_at_the_conduction_band_meV": [16, 0, -40], "mean_distance_from_Ta_to_its_4_nearest_O_Å": [2.004, 2.007, 2.011], "mean_distance_from_S_to_its_1_nearest_Ta_Å": [2.324, 2.322, 2.318]}, "charge_0": {"change_in_formation_energy_meV": [43, 0, -69], "mean_distance_from_Ta_to_its_6_nearest_O_Å": [2.116, 2.124, 2.132], "mean_distance_from_S_to_its_1_nearest_Ta_Å": [2.318, 2.322, 2.325]}, "charge_-1": {"change_in_formation_energy_meV": [93, 0, -98], "mean_distance_from_Ta_to_its_6_nearest_O_Å": [2.172, 2.182, 2.193], "mean_distance_from_S_to_its_1_nearest_Ta_Å": [2.328, 2.331, 2.335]}, "(+1/0)_between_different_centres_above_the_valence_band_eV": [4.355, 4.314, 4.29], "(0/-1)_above_the_valence_band_eV": [4.936, 4.886, 4.858]}, "biaxial_strain_on_(0 0 1)": {"strain_%": [-2.0, -1.0, 0.0, 1.0, 2.0], "stress_GPa": [-8.91, -4.41, 0.0, 4.24, 8.28], "volume_change_per_unit_strain": 1.08, "band_gap_eV": [5.882, 5.782, 5.718, 5.67, 5.63], "rise_of_the_valence_top_beyond_its_mean_slope_meV": [-37, -8, 0, -7, -28], "charge_+1": {"change_in_formation_energy_meV": [362, 183, 0, -190, -388], "the_same_at_the_conduction_band_meV": [526, 247, 0, -238, -476], "mean_distance_from_Ta_to_its_4_nearest_O_Å": [1.989, 1.999, 2.007, 2.016, 2.024], "mean_distance_from_S_to_its_1_nearest_Ta_Å": [2.278, 2.301, 2.322, 2.344, 2.366]}, "charge_0": {"change_in_formation_energy_meV": [510, 248, 0, -242, -481], "mean_distance_from_Ta_to_its_6_nearest_O_Å": [2.111, 2.118, 2.124, 2.13, 2.135], "mean_distance_from_S_to_its_1_nearest_Ta_Å": [2.295, 2.308, 2.322, 2.336, 2.352]}, "charge_-1": {"change_in_formation_energy_meV": [624, 300, 0, -287, -564], "mean_distance_from_Ta_to_its_6_nearest_O_Å": [2.165, 2.173, 2.182, 2.19, 2.198], "mean_distance_from_S_to_its_1_nearest_Ta_Å": [2.312, 2.321, 2.331, 2.343, 2.355]}, "(+1/0)_between_different_centres_above_the_valence_band_eV": [4.463, 4.379, 4.314, 4.262, 4.221], "(0/-1)_above_the_valence_band_eV": [5.0, 4.938, 4.886, 4.841, 4.803]}, "uniaxial_stress_along_[1 0 0]": {"strain_%": [-1.0, 0.0, 1.0], "stress_GPa": [-2.48, 0.0, 2.59], "volume_change_per_unit_strain": 0.49, "band_gap_eV": [5.737, 5.718, 5.7], "charge_+1": {"change_in_formation_energy_meV": [-41, 0, 30], "the_same_at_the_conduction_band_meV": [-22, 0, 12], "mean_distance_from_Ta_to_its_4_nearest_O_Å": [2.005, 2.007, 2.01], "mean_distance_from_S_to_its_1_nearest_Ta_Å": [2.324, 2.322, 2.321]}, "charge_0": {"change_in_formation_energy_meV": [14, 0, -23], "mean_distance_from_Ta_to_its_6_nearest_O_Å": [2.123, 2.124, 2.124], "mean_distance_from_S_to_its_1_nearest_Ta_Å": [2.317, 2.322, 2.327]}, "charge_-1": {"change_in_formation_energy_meV": [65, 0, -71], "mean_distance_from_Ta_to_its_6_nearest_O_Å": [2.181, 2.182, 2.183], "mean_distance_from_S_to_its_1_nearest_Ta_Å": [2.327, 2.331, 2.336]}, "(+1/0)_between_different_centres_above_the_valence_band_eV": [4.369, 4.314, 4.261], "(0/-1)_above_the_valence_band_eV": [4.937, 4.886, 4.838]}}, "run_times": ["HSE06 relaxation and search for lower states of the perfect supercell, in the DFT code (144 atoms): 42 s on one H200.", "HSE06 relaxation and search for lower states, in the DFT code, 3 runs (144 atoms): 38 to 65 s each on one H100.", "HSE06 relaxations and searches for lower states under strain of the perfect supercell, in the DFT code, 2 runs (144 atoms): 76 to 92 s each on one H200.", "HSE06 relaxations and searches for lower states under strain of the perfect supercell, in the DFT code (144 atoms): 138 s on one H100.", "HSE06 relaxations and searches for lower states under strain, in the DFT code, 3 runs (144 atoms): 270 to 426 s each on one H100.", "DD-r²SCAN relaxation and search for lower states of the perfect supercell, in the DFT code (144 atoms): 56 s on one H200.", "DD-r²SCAN relaxation and search for lower states, in the DFT code, 3 runs (144 atoms): 64 to 88 s each on one H100.", "r²SCAN relaxation and search for lower states of the perfect supercell, in the DFT code (144 atoms): 178 s on 16 vCPUs (AMD EPYC).", "r²SCAN relaxation and search for lower states, in the DFT code, 3 runs (144 atoms): 299 to 447 s each on 16 vCPUs (AMD EPYC 9755, Intel Xeon 6975P-C)."]}